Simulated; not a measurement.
{"reaction": "NiHCl + SiH4 → NiH2 + SiH3Cl", "what": "Exchange of ligands in the gas: Cl on Ni changes places with H on the Si of SiH4.", "about": "One reaction of two uncharged molecules in the gas. The first is a precursor for atomic layer or chemical vapour deposition, a fragment of one or the product of its earlier exchanges, and the other a co-reactant, etchant, by-product or radical that it may meet. Such reactions run where doses overlap, and are only analogues of those on a surface. The reaction was listed by rule, so the same pair may react faster in another way, and its molecules may never have been made. Each is taken as a monomer, though some, such as BH3 and many of Al's, dimerise. Formulas show which atoms are joined, and no multiple bonds.", "method": {"program": "PySCF 2.15.1, in Gaussian basis sets with density fitting. Elements beyond Kr have scalar-relativistic core potentials, and lighter ones no relativity.", "search": "The learned potential OrbMol-v2 searched each molecule's shapes, conformers and spins. It sought the path from random guesses with the bonds half made, and by drawing the free molecules together, and followed each saddle down on both sides. Isomers of one complex are taken to interconvert freely.", "structures": "The lowest few forms of each molecule and the lowest path's saddles were relaxed in ωB97X-D3(BJ), in def2-TZVP with def2-SVP on C and H. So were that path's intermediates, and the reactants' complex and the deepest one where the potential binds them by over 34 kJ/mol, in one whole spin. That functional also gave the harmonic vibrations (by finite differences), the dipoles, the Mayer bond orders and the Hirshfeld charges, whose free atoms are spherical, spin-restricted Hartree–Fock ones.", "energies": "Single points on those structures in def2-TZVPD, with no counterpoise correction. ωB97M-V is the main method, and each molecule has the spin that is lowest in it. Open shells are unrestricted, and so is a singlet saddle, pair's complex or molecule with a partly filled d shell, where ωB97X-D3(BJ) finds that lower. Those states were tested for stability only in that functional, from which the others start. The d⁰ molecules of Cr, Ru and Os were tested too, unless a doubt says otherwise, but are taken as open shells only where all four functionals prefer that by 8 kJ/mol or more, since exact exchange favours it. Other singlet molecules are restricted and untested. r²SCAN has no exact exchange, and usually puts barriers too low. Spin–orbit coupling is left out, but for the levels of free O, OH and halogen atoms, which are from separate first-order PBE0 runs in our DFT code.", "CCSD(T)": "On restricted Hartree–Fock orbitals with a frozen core, in def2-TZVPP, plus MP2's change on going to def2-QZVPP. It isn't extrapolated to a complete basis. Transition metals' outer s and p shells, and the d shells of Ga to Br and In to I, are correlated in these valence bases with no counterpoise correction, which overbinds their saddles and complexes (by up to 26 kJ/mol, or 39%, in a few tests in MP2).", "thermal_terms": "Ideal gases at 1 bar, of rigid rotors with unscaled harmonic vibrations, each in one conformer. The entropy of modes under about 100 cm⁻¹ is damped by Grimme's formula. All the methods share these terms.", "rates": "Transition-state theory from the free reactants over each saddle, with Eckart's tunnelling. That is in series with their meeting, as hard spheres 5 Å across, and with the products' parting, by detailed balance with such a meeting (or for a single product, with its falling apart at kT/h). They're forward rates, in the limit of high pressure, with any complex in a steady state. An error of 10 kJ/mol changes one eightfold at 300 °C. The shared entropies' error can be tenfold too, and isn't in the spread."}, "known_errors": ["Against measurements on small molecules, ωB97M-V missed three of our five marks. Its reaction enthalpies are off by 7 kJ/mol on average (8%) in 27 cases with no transition metal, which passed, and by 20 (24%) in 14 with one, which missed. Its 16 rates of abstraction are off threefold on average, which passed. Its 12 other rates are off twentyfold, and their changes between like cases by 106%, which missed. The worst are its only two of transition metals: Ti(NMe2)4 with NH3 is ten million times too slow, for no known reason, and Fe(CO)4 with H2, which changes spin, 20,000 times too fast. Its 20 activation energies are off by 7 kJ/mol (42%), which missed. In that order CCSD(T), which lacks that Ti case, is off by 6%, 16%, elevenfold, eightfold and 21%. Four more cases have no calculated rate. Nearly all the rates are of silanes and germanes, and none is of Mo, W, Ru, Rh or Ir, nor of an exchange between centres, a silylation, an addition to an oxo or a transfer of O.", "In 47 random cases with a rate, most of them small, a separate search from other random starts gave one over ten times higher in 1 (2%), by 300,000 times, and over ten times lower in 2.", "DFT refines only the potential's lowest saddle for a stage, unless that fails. "], "molecules": {"NiHCl": {"spin": "triplet", "other_spins_over_it_kJ_mol": {"singlet, as one determinant that mixes spins (⟨S²⟩ is 0.75 in ωB97M-V), so the pure spin's gap can be twice this": {"ωB97M-V": 43.7, "PW6B95-D3(BJ)": 40.1, "PBE0-D3(BJ)": 46.0, "r²SCAN-D4": 38.9}}, "reacting_bonds": ["Ni–Cl 2.12 Å, order 0.98"], "charges_e": ["Ni +0.42"], "dipole_D": 2.62, "symmetry_number": 1}, "SiH4": {"spin": "singlet", "reacting_bonds": ["Si–H 1.48 Å, order 0.96"], "charges_e": ["Si +0.29"], "dipole_D": 0.0, "symmetry_number": 12}, "NiH2": {"spin": "triplet", "other_spins_over_it_kJ_mol": {"singlet": {"ωB97M-V": 4.8, "PW6B95-D3(BJ)": 4.3, "PBE0-D3(BJ)": 11.1, "r²SCAN-D4": -6.2}}, "reacting_bonds": ["Ni–H 1.54 Å, order 0.93"], "charges_e": ["Ni +0.29"], "dipole_D": 1.99, "symmetry_number": 2}, "SiH3Cl": {"spin": "singlet", "reacting_bonds": ["Si–Cl 2.05 Å, order 1.13"], "charges_e": ["Si +0.34"], "dipole_D": 1.34, "symmetry_number": 3}}, "reaction_enthalpy_at_298_K_kJ_mol": {"ωB97M-V": 60.5, "PW6B95-D3(BJ)": 64.6, "PBE0-D3(BJ)": 63.5, "r²SCAN-D4": 61.6, "CCSD(T)": 70.1, "range": "9.6 kJ/mol, 15% of their mean size", "signs": "agree"}, "of_which_zero_point_kJ_mol": -3.5, "reaction_entropy_at_298_K_J_mol_K": 1.8, "ωB97M-V_reaction_free_energy_at_1_bar_kJ_mol": {"100 °C": 59.8, "200 °C": 59.6, "300 °C": 59.3, "400 °C": 59.0}, "paths": [{"whole_spin": "triplet", "tries": 240, "path": "The lowest found. A lower one may exist.", "stages": [{"saddle_between": "the reactants' complex and the products' complex, by descents in DFT", "imaginary_mode_cm-1": "187i", "enthalpy_over_the_free_reactants_at_298_K_kJ_mol": {"ωB97M-V": 49.8, "PW6B95-D3(BJ)": 40.9, "PBE0-D3(BJ)": 35.3, "r²SCAN-D4": 27.7, "CCSD(T)": 46.6, "range": "22.1 kJ/mol, 55% of their mean size", "signs": "agree"}, "of_which_zero_point_kJ_mol": 6.7, "entropy_at_298_K_J_mol_K": -127.5, "parting": ["Ni–Cl 2.27 Å, order 0.53", "Si–H 1.72 Å, order 0.47"], "forming": ["Ni–H 1.62 Å, order 0.48", "Si–Cl 2.33 Å, order 0.63"], "other_bonds_between_the_two": ["Ni–Si 2.86 Å, order 0.21"], "charge_on_the_first_reactants_atoms_e": 0.04, "spin_on_them": 1.84, "structure_Å": "Ni 0.00 0.00 0.00; Cl -2.19 0.55 0.30; H 1.51 -0.12 -0.08; Si -2.29 -1.54 -0.76; H -2.08 -2.86 -0.11; H -2.04 -1.50 -2.22; H -0.59 -1.40 -0.55; H -3.76 -1.36 -0.63"}], "lowest_complexes_found": [{"what": "the reactants' complex", "enthalpy_over_the_free_reactants_at_298_K_kJ_mol": {"ωB97M-V": -30.6, "PW6B95-D3(BJ)": -33.1, "PBE0-D3(BJ)": -36.2, "r²SCAN-D4": -50.0, "range": "19.4 kJ/mol, 52% of their mean size", "signs": "agree"}, "entropy_at_298_K_J_mol_K": -123.5, "parting": ["Ni–Cl 2.14 Å, order 0.95", "Si–H 1.52 Å, order 0.77"], "forming": ["Ni–H 1.95 Å, order 0.18", "Si–Cl 4.09 Å, order 0.00"], "other_bonds_between_the_two": ["Ni–Si 2.46 Å, order 0.39", "Ni–H 1.95 Å, order 0.18"], "charge_on_the_first_reactants_atoms_e": -0.22, "spin_on_them": 1.86}]}], "rates": {"°C": [100, 200, 300, 400], "log10_rate_constant_cm3_per_molecule_and_s": {"ωB97M-V": [-20.1, -18.4, -17.3, -16.5], "PW6B95-D3(BJ)": [-18.9, -17.5, -16.5, -15.8], "PBE0-D3(BJ)": [-18.4, -16.9, -16.0, -15.4], "r²SCAN-D4": [-18.0, -16.3, -15.4, -14.8], "CCSD(T)": [-19.7, -18.1, -17.0, -16.3], "range": [2.1, 2.1, 1.9, 1.7]}, "ωB97M-V_log10_chance_per_collision": [-10.7, -9.1, -8.1, -7.3], "ωB97M-V_limited_at_300_°C_by": "a saddle", "ωB97M-V_tunnelling_factor_at_the_highest_saddle": [1.0, 1.0, 1.0, 1.0]}, "doubts": ["Some of these results are doubtful; see the notes after them."], "notes_on_the_results": {"doubts": ["CCSD(T) is unsure for NiHCl, whose T1 diagnostic is 0.046.", "CCSD(T) is unsure for NiH2, whose T1 diagnostic is 0.069.", "NiH2 is lower as a singlet in r²SCAN-D4 (6 kJ/mol), but every method's values are for the triplet.", "CCSD(T) is unsure for the triplet saddle, whose T1 diagnostic is 0.046."]}, "run_times": ["search over shapes, conformers and spins, with the learned potential OrbMol-v2, 4 runs (3 to 5 atoms): 10 to 13 s each on 4 vCPUs (AMD EPYC, Intel Xeon).", "ωB97X-D3(BJ) relaxations and vibrations, and single points in four functionals, in PySCF, 2 runs (3 atoms): 75 to 128 s each on 16 vCPUs (AMD EPYC).", "ωB97X-D3(BJ) relaxations and vibrations, and single points in four functionals, in PySCF, 2 runs (5 atoms): 24 to 37 s each on 4 vCPUs (AMD EPYC).", "search for a reaction's path, with the learned potential OrbMol-v2, 2 runs (8 atoms): 213 to 355 s each on 16 vCPUs (AMD EPYC).", "ωB97X-D3(BJ) saddle search and vibrations, and single points in four functionals, in PySCF (8 atoms): 2,161 s on 4 vCPUs (AMD EPYC).", "ωB97X-D3(BJ) relaxation of a complex, its vibrations, and single points in four functionals, in PySCF (8 atoms): 911 s on 4 vCPUs (AMD EPYC).", "CCSD(T) in a triple-zeta basis, and MP2 in that and a quadruple-zeta one, in PySCF (8 atoms): 3,321 s on 8 vCPUs (AMD EPYC).", "CCSD(T) in a triple-zeta basis, and MP2 in that and a quadruple-zeta one, in PySCF, 4 runs (3 to 5 atoms): 24 to 320 s each on 4 vCPUs (AMD EPYC, Intel Xeon)."]}